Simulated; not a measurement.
{"film": "amorphous In–Ga–Zn oxide (In:Ga:Zn = 2:3:1)", "defect": "a doubly ionised oxygen vacancy", "series": "Oxygen vacancies in whole cells of amorphous In–Ga–Zn oxides, from film to film", "method": "Plane-wave PAW DFT in our DFT code, at the one k-point (¼, ¼, ¼) and at the film's own fixed lattice. r²SCAN found the structures, with the middle of a smooth cutoff at 330 eV in the searches and then at 540 eV. HSE06, DD-PBE0 and HISS are single points at those structures, at 510 eV. DD-PBE0 has 1/ε∞ = 0.282 of exact exchange, by the film's calculated ε∞, and HISS is a double range-separated hybrid. An even number of electrons was relaxed without spin, and then tested for a lower magnetic state in r²SCAN, but not in the hybrids. \"HSE06, relaxed\" has each structure converged again in HSE06. The search alone was at the k-point (½, ½, ½). A site is named by the metals about its O in the perfect film. A vacancy's site is the O's place that is left over when all O are matched to those by the least movement. The vacancy was relaxed at every O, and again with each near O halfway into it. Further starts came from a learned potential, which relaxed nine hard shakes at every O, and annealed the 16 lowest sites for 16 ps at up to 900 K. The neutral vacancy was relaxed at every O and about the lowest ionised forms, with metals drawn together, but had no anneal of its own, which may raise the level. A neutral form counts only if it keeps its electrons, though one that gives them to the conduction band may lie lower. A minimum or a hop wasn't kept if its atoms that move over 0.5 Å (16 or more, for a neutral form) form a chain across the cell, and so join their own images. A glass can relax for good when it's disturbed. So at low or limiting minima the defect was undone and the film relaxed, and any gain of over 0.05 eV was added back there, and at each minimum that is nearer to that film than to the first. That test can miss a gain, so a low site may still owe some of its depth to one. It can also find a gain that a form hadn't taken, which puts that form too high. A vacancy's O was put back in its own place and in other holes, 24 of them for the lowest sites. Hops between those minima were then tried in rounds, the likeliest to carry the flow first, by nudged elastic bands, and each saddle was converged and relaxed down both sides. It gets the lesser of their gains, and lies no lower than either. A converged elastic band also joins its own ends, at its top, and a low one that failed to was run longer, with twice the images. A band can step over a narrow saddle or a gain, or pass through a minimum or a hop that spans the cell, and so may join its ends too low. A minimum's chain across the cell was counted from the first film. But once the search had ended, up to two refused minima of charge +2 were tested further, if they lay over 0.05 eV under the lowest and had no chain as counted from a film that had relaxed for good. Each was kept if it stayed that low after more tests for a gain, and also after allowing for its change against plain vacancies in a cell four times as large. A gain that those tests found was also added back at any kept minimum that is nearer to its film than to every earlier one. The long-range barrier is the top of the lowest way that was found from a site to its own periodic image, over the cell's lowest site, without the zero-point energy. The diffusivity D is that of one defect in equilibrium on the whole periodic network, as the mean of three axes. The search aims at the lowest way in any direction, so D is often that of one channel, which repeats from cell to cell. Rates are from harmonic transition-state theory with quantum modes and no thermal expansion, times Skodje and Truhlar's tunnelling factor for a parabolic barrier. A prefactor is one saddle's rate divided by exp(−barrier/kT), so it includes the zero-point energy, which the barrier leaves out. Every method's rate has r²SCAN's prefactor, in which any other mode within 15 cm⁻¹ of zero counts as 15. The modes are the whole cell's, at the search's settings. A site's share of the time includes its vibrations' free energy, and a rate from the lowest site counts only for that site's share. Only the sites and saddles that matter most were converged at 540 eV, and have their own hybrids and modes. The rest keep the search's energies, moved as those moved on average, though a hybrid can reorder them by a few tenths of an eV. A linear fit of ours, of the hybrids' energies to interatomic distances, then picked any further minima of charge +2 that a hybrid might put under the lowest, and up to three of those were converged too. One was passed over if it lay in another relaxed film, or if its own or a neighbour's undoing showed a gain in r²SCAN, or by that fit one of over half its depth in a hybrid. No value is the fit's. It also picked saddles to converge, where their assumed heights made a hybrid's way across seem too low or too high. A step's free energy is never taken as lower than that of either end. Where unconverged minima more than halved D in that way, the weightiest were converged too. A missed hop would make D too low, and a missed deeper site too high. A real film also has rarer and deeper sites than one cell, and other defects that trap, so fewer defects should move more slowly there. A formation energy has the Fermi level at the same method's conduction edge, with the atoms at rest, counts O from ½O₂ and H from ½H₂, and has Kumagai and Oba's correction for a charge's images, as the mean over the cell's converged structures at that charge. The level is the Fermi level at which the lowest forms that were found at the two charges tie, wherever they lie in the cell. It's counted from that edge, so one in the gap is negative. D is the vacancy's, as the net flow of O that it carries, and not a tracer's. D at the edge is for the Fermi level at the conduction edge, if the ionised vacancy freely becomes the cell's lowest neutral one, which is assumed not to move. That one's hops would raise it, and a lower neutral form would lower it. It leaves out the charge +1, and the change in vibrations between those two. In, Ga and Zn count as bonded to O within 2.65, 2.35 and 2.5 Å, and to H within 2.45, 2.2 and 2.25. A bond to O is broken or made if it passes that by 0.15 Å on both sides.", "film's_making": "The film is modelled by 8 cubic, periodic and stoichiometric cells of 174 atoms, with no surface and no hydrogen of their own. A learned potential cooled each from a melt, at 10 K/ps from 1,900 to 700 K, at no pressure. r²SCAN relaxed the cells to zero pressure, though a cube keeps a shear stress of about 1 GPa, and aged them: it put a vacancy (neutral, and +2) or a proton at each O, or a hydride beside each metal atom, relaxed, undid that and relaxed again, and kept any form that was over 0.04 eV lower with no O–O or metal–metal bond. A wider search can still find lower ones. A sputtered or ALD film isn't made so, and its structure may differ.", "known_errors": "An ionised vacancy's change fills much of so small a cell, so one cell's figures are rough. In six cells of different compositions, r²SCAN's search went on with more starts at every O, about 65% more hops and a longer anneal at 1,000 K. That found a lower way across in three, by 0.10 to 0.32 eV, and moved the barrier by 0.13 eV (root mean square; 9%) and D at 300 °C by 0.9 of a decade. In 12 cells the lowest site and the two weightiest saddles were converged again in a cell eight times as large, in r²SCAN at the lower cutoff and with no new search. The heights of 19 saddles moved by 0.27 eV (root mean square; 19% of the mean barrier), and by up to 0.8, while 5 didn't converge. None of those cells was of lowered density. A minimum that is nearer to several relaxed films than to the first takes the greatest of their gains, which may be too much. At the search's own sites every method takes r²SCAN's gain, which the lowest has in about a third of the cells. Some of a site's depth in a hybrid may be a gain of the film's that r²SCAN lacks. The remaining tests were of single hops in such films. At the full cutoff and with opposite finite differences, 12 hops' r²SCAN prefactors moved by 0.08 of a decade (root mean square; 20%), but the harmonic approximation itself wasn't tested. At the same structures, 31 r²SCAN barriers differed in VASP by 0.05 eV (root mean square; 6%). Against the RPA at the same structures, 36 barriers of defects with H were on average 12% lower in r²SCAN, and 7 to 8% in HSE06 and DD-PBE0, while HISS's scattered by 12%. For 24 of bare vacancies, the root mean square difference was 5% in HSE06 and DD-PBE0, 10% in r²SCAN and 14% in HISS.", "lab_check": "We found no measured barrier or rate that is known to be this defect's, so these values are unchecked. Models of films' anneals and transistors' drift that were built on like calculations have missed their tests against measurements.", "cell": {"name": "cell 4", "atoms": "In24 Ga36 Zn12 O102", "side_Å": 13.04, "film's_density_g/cm³": 5.81, "defects_per_cm³": "5e+20"}, "search": "812 relaxations and 630 tried hops gave 561 minima and 274 saddles that were kept. Of those, 12 sites and 11 tops were converged at 540 eV and kept, which in r²SCAN at 300 °C have 98% of the defect's time and 72% of the resistance. The main ones are given.", "lowest_sites": [{"site": "O 137 (In2Zn2)", "film's_change": {"furthest_move": "Zn by 1.68 Å", "move_over_0.5_Å": "3 Zn, 11 O and 2 In", "bonds_broken": "4 In–O, 3 Ga–O and 2 Zn–O", "bonds_made": "6 In–O, 3 Ga–O and 4 Zn–O"}, "over_the_lowest_eV": {"r²SCAN": 0.0, "HSE06": 0.06, "DD-PBE0": 0.14, "HISS": 0.46, "HSE06, relaxed": 0.03}, "share_of_the_defect's_time_in_r²SCAN": {"100 °C": "34%", "400 °C": "31%"}, "notes": ["Here or in a minimum beside it the film itself has relaxed for good, for which 0.14 eV, from the search, was added to every method's energy."]}, {"site": "O 172 (In2Ga2)", "film's_change": {"furthest_move": "Zn by 1.74 Å", "move_over_0.5_Å": "2 Zn, 10 O and 2 In", "bonds_broken": "2 In–O, 2 Ga–O and 3 Zn–O", "bonds_made": "5 In–O, 4 Ga–O and 2 Zn–O"}, "over_the_lowest_eV": {"r²SCAN": 0.0, "HSE06": 0.11, "DD-PBE0": 0.19, "HISS": 0.54, "HSE06, relaxed": 0.03}, "share_of_the_defect's_time_in_r²SCAN": {"100 °C": "40%", "400 °C": "35%"}, "notes": ["Converging it again in HSE06 moved an atom by 0.5 Å, to the same structure as another site, so the two count once in relaxed HSE06.", "Here or in a minimum beside it the film itself has relaxed for good, for which 0.14 eV, from the search, was added to every method's energy."]}, {"site": "O 147 (In2GaZn)", "film's_change": {"furthest_move": "Ga by 1.07 Å", "move_over_0.5_Å": "2 Ga, 4 In and 5 O", "bonds_broken": "4 In–O and 2 Ga–O", "bonds_made": "7 In–O and 1 Ga–O"}, "over_the_lowest_eV": {"r²SCAN": 0.21, "HSE06": 0.0, "DD-PBE0": 0.0, "HISS": 0.0, "HSE06, relaxed": 0.0}, "share_of_the_defect's_time_in_r²SCAN": {"100 °C": "0%", "400 °C": "1%"}, "notes": ["The fit picked this site."]}], "lowest_way_across_in_r²SCAN": {"steps": 13, "sites": "O 113 (In3Ga), O 172 (In2Ga2), O 113 (In3Ga), O 137 (In2Zn2), O 147 (In2GaZn), O 113 (In3Ga)"}, "limiting_steps": [{"step": "the film rearranges about the defect", "top": "a saddle", "sites": ["In2GaZn"], "O_moves_Å": 1.14, "film's_change": {"furthest_move": "O by 1.14 Å", "move_over_0.5_Å": "2 O", "bonds_broken": "1 In–O and 1 Zn–O", "bonds_made": "1 Ga–O"}, "moving_O's_metals": "Ga at 1.80 Å (4 O), Ga at 1.92 Å (5 O)", "imaginary_wavenumber_cm⁻¹": 93, "over_the_lowest_site_eV": {"r²SCAN": 1.39, "HSE06": 1.4, "DD-PBE0": 1.5, "HISS": 1.83, "HSE06, relaxed": 1.38}, "prefactor_from_r²SCAN's_lowest_site_THz": {"100 °C": 130.0, "200 °C": 130.0, "300 °C": 130.0, "400 °C": 130.0}, "share_of_the_network's_resistance_in_r²SCAN": {"100 °C": "41%", "400 °C": "16%"}}, {"step": "the film rearranges about the defect", "top": "a saddle", "sites": ["Ga2", "In2GaZn"], "O_moves_Å": 1.31, "film's_change": {"furthest_move": "O by 1.31 Å", "move_over_0.5_Å": "3 O and 1 Ga", "bonds_broken": "1 In–O and 1 Zn–O", "bonds_made": "1 In–O and 1 Ga–O"}, "moving_O's_metals": "Ga at 1.79 Å (4 O), Zn at 1.91 Å (5 O)", "imaginary_wavenumber_cm⁻¹": 79, "over_the_lowest_site_eV": {"r²SCAN": 1.38, "DD-PBE0": 1.3, "HISS": 1.52}, "prefactor_from_r²SCAN's_lowest_site_THz": {"100 °C": 31.0, "200 °C": 38.0, "300 °C": 42.0, "400 °C": 45.0}, "share_of_the_network's_resistance_in_r²SCAN": {"100 °C": "22%", "400 °C": "16%"}, "sets_the_barrier_in": ["HSE06", "DD-PBE0", "HSE06, relaxed"]}, {"step": "the film rearranges about the defect", "top": "a saddle", "sites": ["In3Ga"], "O_moves_Å": 0.5, "film's_change": {"furthest_move": "O by 0.62 Å", "move_over_0.5_Å": "1 O and 1 Ga", "bonds_broken": "1 Ga–O", "bonds_made": "1 In–O"}, "moving_O's_metals": "In at 2.12 Å (6 O), In at 2.13 Å (5 O), In at 2.19 Å (6 O)", "imaginary_wavenumber_cm⁻¹": 54, "over_the_lowest_site_eV": {"r²SCAN": 1.17, "DD-PBE0": 1.08, "HISS": 1.2}, "prefactor_from_r²SCAN's_lowest_site_THz": {"100 °C": 7.5, "200 °C": 10.0, "300 °C": 12.0, "400 °C": 13.0}, "share_of_the_network's_resistance_in_r²SCAN": {"100 °C": "2%", "400 °C": "12%"}}, {"step": "the film rearranges about the defect", "top": "a saddle", "sites": ["In2GaZn", "In3Ga"], "O_moves_Å": 1.16, "film's_change": {"furthest_move": "O by 1.16 Å", "move_over_0.5_Å": "2 O", "bonds_broken": "2 In–O", "bonds_made": "2 In–O"}, "moving_O's_metals": "In at 2.06 Å (5 O), In at 2.14 Å (5 O), In at 2.43 Å (6 O)", "imaginary_wavenumber_cm⁻¹": 120, "over_the_lowest_site_eV": {"r²SCAN": 1.33, "DD-PBE0": 1.28, "HISS": 1.39}, "prefactor_from_r²SCAN's_lowest_site_THz": {"100 °C": 11.0, "200 °C": 15.0, "300 °C": 18.0, "400 °C": 20.0}, "share_of_the_network's_resistance_in_r²SCAN": {"100 °C": "8%", "400 °C": "7%"}, "sets_the_barrier_in": ["r²SCAN"]}, {"step": "O moves into the vacancy", "top": "a saddle", "sites": ["In2GaZn", "Ga3"], "O_moves_Å": 1.38, "film's_change": {"furthest_move": "O by 1.87 Å", "move_over_0.5_Å": "6 O and 1 Zn", "bonds_broken": "1 In–O and 3 Ga–O", "bonds_made": "5 In–O and 1 Zn–O"}, "moving_O's_metals": "Ga at 1.82 Å (4 O), In at 2.06 Å (5 O)", "imaginary_wavenumber_cm⁻¹": 115, "over_the_lowest_site_eV": {"r²SCAN": 1.55, "HSE06": 1.37, "DD-PBE0": 1.37, "HISS": 1.36, "HSE06, relaxed": 1.36}, "prefactor_from_r²SCAN's_lowest_site_THz": {"100 °C": 18.0, "200 °C": 29.0, "300 °C": 39.0, "400 °C": 46.0}, "share_of_the_network's_resistance_in_r²SCAN": {"100 °C": "0%", "400 °C": "1%"}, "sets_the_barrier_in": ["HISS"]}], "long-range_barrier_eV": {"r²SCAN": 1.33, "HSE06": 1.25, "DD-PBE0": 1.3, "HISS": 1.36, "HSE06, relaxed": 1.23}, "its_range_across_methods": {"eV": 0.14, "percent_of_their_mean": 11}, "that_barrier_plus_the_lowest_site's_formation_energy_eV": {"r²SCAN": 3.3, "HSE06": 3.55, "DD-PBE0": 4.46, "HISS": 4.46, "HSE06, relaxed": 3.66}, "plainly_relaxed_vacancies_over_the_lowest_site_in_r²SCAN_eV": {"least": 0.38, "median": 1.8}, "level_(+2/0)_between_the_lowest_forms,_from_the_conduction_edge_eV": {"r²SCAN": 0.41, "HSE06": 0.11, "DD-PBE0": -0.29, "HISS": -0.13, "HSE06, relaxed": 0.04}, "diffusivity": {"100 °C": {"log10_of_D_in_cm²/s": {"r²SCAN": -18.8, "HSE06": -17.4, "DD-PBE0": -17.9, "HISS": -19.0, "HSE06, relaxed": -17.2}, "range_in_decades": 1.8, "log10_of_D_at_the_edge": {"r²SCAN": -18.8, "HSE06": -17.4, "DD-PBE0": -25.8, "HISS": -22.6, "HSE06, relaxed": -17.2}}, "200 °C": {"log10_of_D_in_cm²/s": {"HSE06": -13.9, "DD-PBE0": -14.3, "HISS": -15.3, "HSE06, relaxed": -13.8}, "range_in_decades": 1.4, "log10_of_D_at_the_edge": {"HSE06": -13.9, "DD-PBE0": -20.3, "HISS": -17.9, "HSE06, relaxed": -13.8}}, "300 °C": {"log10_of_D_in_cm²/s": {"r²SCAN": -12.4, "HSE06": -11.7, "DD-PBE0": -11.9, "HISS": -12.8}, "range_in_decades": 1.2, "log10_of_D_at_the_edge": {"r²SCAN": -12.4, "HSE06": -11.7}}, "400 °C": {"log10_of_D_in_cm²/s": {"r²SCAN": -10.7, "HSE06": -10.1, "DD-PBE0": -10.2, "HISS": -11.0, "HSE06, relaxed": -9.9}, "range_in_decades": 1.1, "log10_of_D_at_the_edge": {"r²SCAN": -10.7, "HSE06": -10.1, "DD-PBE0": -14.2, "HISS": -12.7, "HSE06, relaxed": -10.0}}}, "Arrhenius_fit_of_D": {"activation_energy_eV": {"r²SCAN": 1.35, "HSE06": 1.22, "DD-PBE0": 1.28, "HISS": 1.33, "HSE06, relaxed": 1.21}, "log10_of_D0_in_cm²/s": {"r²SCAN": -0.6, "HSE06": -1.0, "DD-PBE0": -0.7, "HISS": -1.1, "HSE06, relaxed": -0.9}}, "notes": ["In the search, the defect was undone at 42 minima of charge +2, and gains of up to 0.57 eV were added back at 48 of all 561. Without that, r²SCAN's barrier in the search would be 1.68 eV and not 1.34.", "Of the minima that the fit picked, 1 was converged and kept.", "Of the minima that held D down, 6 were converged and kept.", "At 4 of the converged sites and tops the run in relaxed HSE06 failed or moved away, so the HSE06 single point stands in, plus the others' mean change on relaxing."], "run_times": ["rough r²SCAN relaxations of a search, in our DFT code, 162 runs (174 atoms): 8 to 43 s each on one H200.", "rough r²SCAN searches for saddles, from guesses or nudged elastic bands, with their descents, in our DFT code, 210 runs (173 atoms): 27 to 153 s each on one H200.", "rough r²SCAN nudged elastic bands with twice the images, and their saddles and descents, in our DFT code, 2 runs (173 atoms): 40 to 70 s each on one H200.", "rough r²SCAN relaxations of a search, in our DFT code, 6 runs (174 atoms): 149 to 239 s each on 8 vCPUs (AMD EPYC, Intel Xeon).", "r²SCAN relaxation and single point, in our DFT code, 5 runs (173 atoms): 15 to 20 s each on one H200.", "single points in HSE06, DD-PBE0, HISS, with the search for lower states, in our DFT code, 15 runs (173 atoms): 37 to 60 s each on one H200.", "HSE06 relaxation and single point, in our DFT code, 5 runs (173 atoms): 22 to 32 s each on one H200.", "the whole cell's rough r²SCAN force constants, by finite differences, in our DFT code, 15 runs (173 atoms): 120 to 175 s each on one H200.", "r²SCAN saddle search and single point, in our DFT code, 10 runs (173 atoms): 13 to 19 s each on one H200.", "HSE06 saddle search and single point, in our DFT code, 10 runs (173 atoms): 26 to 35 s each on one H200.", "the molecule O₂ in each method, in our DFT code (2 atoms): 42 s on one H200.", "r²SCAN saddle search and single point, in our DFT code (173 atoms): 199 s on 8 vCPUs (AMD EPYC).", "single points in HSE06, DD-PBE0, HISS, with the search for lower states, in our DFT code, 8 runs (173 atoms): 41 to 66 s each on one H100.", "HSE06 saddle search and single point, in our DFT code (173 atoms): 69 s on one H100.", "the whole cell's rough r²SCAN force constants, by finite differences, in our DFT code, 8 runs (173 atoms): 139 to 160 s each on one H100.", "r²SCAN relaxation and single point, in our DFT code, 7 runs (173 atoms): 166 to 486 s each on 8 vCPUs (AMD EPYC, Intel Xeon).", "HSE06 relaxation and single point, in our DFT code, 7 runs (173 atoms): 22 to 39 s each on one H100."]}